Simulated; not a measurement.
{"material": "Pnna BiNbO₄(010) on P4₁2₁2 SiO₂(101)", "family": "junctions of semiconductors and insulators", "design": {"substrate": "SiO2 P4_12_12", "film": "BiNbO4", "fit": 1}, "method": "One abrupt interface between two stoichiometric slabs in vacuum, at 0 K, with the film strained to the substrate. Indices are on the axes of each space group's standard setting. Each crystal was relaxed beforehand in r²SCAN+rVV10 in VASP. The learned potential PET-MAD ranked its faces and endings, and with D3 chose the arrangement, and but for magnetic metals and some other magnets set the film's thinning and inner displacements and each slab's far face, which DFT holds as they are. r²SCAN+rVV10 in our DFT code (PAW, 480 eV, dipole correction) relaxed up to 6 Å on each side of the interface, and the same atoms of each slab alone, for up to three pairs of endings. The values are those of the pair with the highest work of separation less the cost of its two cuts, which is the potential's less what the bare slabs gain in DFT. That pair's bare substrate is then looked up in a table, made once beforehand, of the slabs that this library's calculations relaxed for the same cut of that face. The lowest in the same cell and on the same k-mesh is taken, unless one on another mesh, or in a smaller cell that tiles this one, is clearly lower. Any with more paired anions is passed over. The table's slab is run as it stands, in this cell and on this k-mesh, and here it's 0.40 J/m² lower than the search's own. So the work of separation, the substrate's bare levels and the dipole are that slab's. The bare film is the search's own, and may not be its lowest. The field that carries the joined cell's band edges to the interface is still fitted with the search's own slab. Band edges are those of the unstrained bulk crystals in HSE06, plus any spin–orbit shift, lined up by the atoms' potentials in each slab's middle, and followed to the interface along any field there. The spin–orbit shifts of BiNbO₄ are HSE06's own, on that build. They're how far the whole zone's edges move, against the mean potential, when the coupling is turned on.", "check_against_measurements": {"summary": "The valence offsets were compared with published measurements on 103 pairs, whatever face was measured, and the conduction offsets on 40, many of them derived from measured gaps. They were 0.91 and 0.93 eV off (root mean square). Half of the valence offsets were within 0.38 eV, but 19 missed by over 1 eV, and the worst by 3.9 eV. Sorted afterwards, those with a face that is said to be made neutral by a partly filled plane, or with a warning of a field, did no better than predicting no change, and those with a gap of over 6 eV were about 1.2 eV off. The work and the dipole are unchecked. About a fifth of the library was added after this comparison: most of its magnets, ordered alloys and semimetals, every crystal of over 24 atoms, and those with Pr, Nd or a noble gas.", "properties": {"valence offset": {"bar": "missed, with a mean error in a change of 0.92 eV, against a bar of 0.35 and 1.76 for predicting no change", "least_change_taken_as_resolved": "0.95 eV"}, "conduction offset": {"bar": "missed, with a mean error in a change of 0.70 eV, against a bar of 0.35 and 1.42 for predicting no change", "least_change_taken_as_resolved": "0.95 eV"}}}, "warnings": ["Nothing tests how far the two crystals would react in time, or whether this interface could be grown. Other faces, endings or oxygen contents can give very different values."], "caution": "Some of these results are doubtful; see the notes after them.", "substrate": {"formula": "SiO2", "space_group": "P4_12_12", "lattice_lengths_A": [4.954, 4.954, 6.855], "face": "(101)", "cells_in_the_ending": 1, "outer_planes_before_relaxing": "O, SiO at 1.5 Å, SiO₂ at 2.0 Å, SiO₂ at 2.5 Å", "on_the_relaxed_bare_face": "each element's outermost atom lies at a depth of 0.0 Å for O and 0.7 Å for Si", "hse06_gap_eV": 7.56, "r2scan_rvv10_gap_without_spin_orbit_coupling_eV": 6.27, "spin_orbit_coupling_included": false, "bare_ionisation_energy_eV": 8.78, "bare_electron_affinity_eV": 1.22}, "film": {"formula": "BiNbO4", "space_group": "Pnna", "lattice_lengths_A": [5.681, 11.672, 4.98], "face": "(010)", "cells_in_the_ending": 1, "outer_planes_before_relaxing": "Bi, O₂ at 1.2 Å, O₂ at 2.2 Å, Nb₂ at 2.9 Å (the cut goes through a plane of Bi₂, and leaves it partly filled, with Bi)", "on_the_relaxed_bare_face": "each element's outermost atom lies at a depth of 0.0 Å for Bi, 0.5 Å for O and 2.2 Å for Nb", "note": "The lattice lengths are the unstrained crystal's, and the bare levels the strained film's.", "hse06_gap_eV": 4.03, "r2scan_rvv10_gap_without_spin_orbit_coupling_eV": 3.42, "spin_orbit_coupling_included": true, "bare_ionisation_energy_eV": 5.92, "bare_electron_affinity_eV": 1.89}, "fit": "3 cells of BiNbO₄(010) on 2 of SiO₂(101), with [001] along [010], in 83.8 Å² and 264 atoms; the film is strained by −0.5% and −0.7% in the plane and +0.2% along its normal", "values": {"valence_offset_eV": 2.24, "conduction_offset_eV": -1.29, "work_of_separation_J_per_m2": 0.96, "shortest_distance_across_A": 1.6, "interface_dipole_eV": -0.62, "alignment": "straddling (type I), with the lower conduction edge in BiNbO₄ and the higher valence edge in BiNbO₄"}, "standard_errors": {"valence_offset_eV": 0.07, "conduction_offset_eV": 0.07, "interface_dipole_eV": 0.07}, "definitions": {"valence_offset_eV": "The film's valence edge less the substrate's.", "conduction_offset_eV": "The film's conduction edge less the substrate's.", "work_of_separation_J_per_m2": "The energy to part the interface into two relaxed slabs, with the film still strained.", "shortest_distance_across_A": "The shortest distance between an atom of the substrate and one of the film.", "interface_dipole_eV": "How far joining raises the film's levels against the substrate's, from where a common vacuum level puts them.", "standard_errors": "Rough allowances for tied endings, a field in a slab, charge in r²SCAN's bands or a semimetal's gap on the k-mesh. They aren't statistical, and leave out the method's own error."}, "search": ["the learned potential PET-MAD, with D3's dispersion, relaxed 32 placings, and has a work of separation of 1.37 J/m² for this one, against its own bare slabs", "SiO₂ ends, before relaxing and in one cell of its face, in O, SiO at 1.5 Å, SiO₂ at 2.0 Å, SiO₂ at 2.5 Å", "BiNbO₄ ends, before relaxing and in one cell of its face, in Bi, O₂ at 1.2 Å, O₂ at 2.2 Å, Nb₂ at 2.9 Å (the cut goes through a plane of Bi₂, and leaves it partly filled, with Bi)"], "other_endings": [], "bonding": "shortest distance across 1.60 Å (O–Si, the film's atom first); contacts within 1.17 times their covalent radii and 0.7 Å of both atoms' shortest: O–Si 1.2 per nm² at 1.60 Å, Bi–O 2.4 per nm² at 2.30–2.39 Å, Bi–Si 1.2 per nm² at 3.00 Å", "structure": {"cell_A": [[4.954, 0.0, 0.0], [0.0, 16.915, 0.0], [0.0, 0.0, 57.6]], "symbols": "O Si O O Si O O Si O O Si O O Si O O Si O O Si O O Si O O Si O O Si O O Si O O Si O O Si O O Si O O Si O O Si O O Si O O Si O O Si O O Si O O Si O O Si O O Si O O Si O O Si O O Si O O Si O O Si O O Si O O Si O O Si O O Si O O Si O O Si O O Si O O Si O O Si O O Si O O Si O O Si O Bi O O O O Nb Nb O O O O Bi Bi O O O O Nb Nb O O O O Bi Bi O O O O Nb Nb O O O O Bi Bi O O O O Nb Nb O O O O Bi Bi O O O O Nb Nb O O O O Bi Bi O O O O Nb Nb O O O O Bi Bi O O O O Nb Nb O O O O Bi Bi O O O O Nb Nb O O O O Bi Bi O O O O Nb Nb O O O O Bi Bi O O O O Nb Nb O O O O Bi Bi O O O O Nb Nb O O O O Bi Bi O O O O Nb Nb O O O O Bi", "substrate_atoms": 120, "positions_from_the_learned_potential_A": [[3.91, 5.02, 7.12], [4.21, 5.91, 8.34], [3.92, 7.58, 8.28], [0.82, 5.94, 8.88], [1.11, 2.04, 9.2], [4.56, 1.63, 9.09], [2.12, 0.86, 9.09], [3.64, 0.25, 9.32], [3.33, 5.47, 9.7], [1.57, 3.47, 9.54], [1.78, 5.12, 9.83], [3.79, 8.3, 10.87], [1.32, 5.32, 11.36], [3.99, 0.32, 12.4], [3.65, 1.9, 12.41], [0.57, 0.08, 12.84], [0.96, 4.87, 12.85], [4.38, 4.38, 12.94], [1.91, 3.65, 13.31], [3.44, 3.16, 13.41], [3.05, 7.95, 13.42], [1.17, 6.13, 13.83], [1.51, 7.71, 13.85], [3.78, 2.69, 14.91], [1.3, 8.24, 15.36], [3.99, 3.22, 16.42], [3.65, 4.8, 16.44], [0.57, 2.98, 16.85], [0.96, 7.77, 16.86], [4.38, 7.28, 16.96], [1.91, 6.55, 17.33], [3.44, 6.06, 17.42], [3.05, 2.39, 17.43], [1.17, 0.57, 17.84], [1.51, 2.15, 17.87], [3.78, 5.59, 18.93], [1.3, 2.69, 19.37], [3.99, 6.12, 20.43], [3.65, 7.7, 20.46], [0.57, 5.88, 20.87], [0.96, 2.21, 20.88], [4.38, 1.73, 20.97], [1.91, 0.99, 21.34], [3.44, 0.5, 21.44], [3.05, 5.29, 21.45], [1.17, 3.48, 21.86], [1.52, 5.06, 21.88], [3.82, 0.15, 22.97], [1.4, 5.61, 23.39], [4.26, 0.51, 24.48], [4.05, 2.05, 24.9], [0.84, 0.05, 24.71], [1.21, 5.08, 24.9], [4.61, 4.64, 25.03], [2.16, 3.82, 25.23], [3.68, 3.44, 25.66], [3.07, 8.38, 25.57], [1.53, 6.3, 25.94], [1.51, 7.94, 25.91], [1.51, 16.86, 27.34], [3.91, 13.48, 7.12], [4.21, 14.37, 8.34], [3.92, 16.04, 8.28], [0.82, 14.4, 8.88], [1.11, 10.5, 9.2], [4.56, 10.09, 9.09], [2.12, 9.31, 9.09], [3.64, 8.71, 9.32], [3.33, 13.92, 9.7], [1.57, 11.93, 9.54], [1.78, 13.58, 9.83], [3.79, 16.76, 10.87], [1.32, 13.77, 11.36], [3.99, 8.78, 12.4], [3.65, 10.36, 12.41], [0.57, 8.53, 12.84], [0.96, 13.33, 12.85], [4.38, 12.84, 12.94], [1.91, 12.1, 13.31], [3.44, 11.62, 13.41], [3.05, 16.41, 13.42], [1.17, 14.59, 13.83], [1.51, 16.17, 13.85], [3.78, 11.14, 14.91], [1.3, 16.7, 15.36], [3.99, 11.68, 16.42], [3.65, 13.25, 16.44], [0.57, 11.44, 16.85], [0.96, 16.23, 16.86], [4.38, 15.74, 16.96], [1.91, 15.0, 17.33], [3.44, 14.52, 17.42], [3.05, 10.85, 17.43], [1.17, 9.03, 17.84], [1.51, 10.61, 17.87], [3.78, 14.05, 18.93], [1.3, 11.14, 19.37], [3.99, 14.58, 20.43], [3.65, 16.16, 20.46], [0.57, 14.34, 20.87], [0.96, 10.67, 20.88], [4.38, 10.18, 20.97], [1.91, 9.45, 21.34], [3.44, 8.96, 21.44], [3.05, 13.75, 21.45], [1.17, 11.92, 21.86], [1.51, 13.5, 21.87], [3.64, 8.46, 22.95], [1.32, 13.91, 23.43], [4.09, 8.83, 24.42], [4.12, 10.5, 24.51], [0.64, 8.33, 24.58], [1.21, 13.48, 24.97], [4.65, 12.98, 25.34], [2.15, 12.15, 25.31], [3.68, 11.75, 25.34], [3.34, 16.49, 25.45], [1.56, 14.69, 25.91], [1.77, 16.32, 25.89], [0.89, 8.68, 27.15], [1.43, 2.36, 50.48], [3.11, 1.48, 49.75], [2.21, 4.18, 49.9], [0.3, 5.79, 48.69], [0.44, 2.8, 48.68], [1.55, 4.61, 48.12], [3.93, 1.67, 48.0], [2.79, 5.81, 47.32], [2.89, 3.04, 47.36], [4.85, 1.34, 46.25], [0.73, 4.14, 46.35], [1.47, 2.25, 45.15], [4.17, 5.07, 45.15], [0.75, 6.02, 43.99], [4.89, 3.19, 43.99], [2.78, 1.64, 42.9], [2.86, 4.46, 42.91], [4.06, 2.79, 42.22], [1.58, 5.61, 42.22], [0.37, 1.63, 41.54], [0.32, 4.44, 41.54], [2.41, 6.02, 40.46], [3.23, 3.21, 40.46], [1.7, 2.27, 39.3], [3.95, 5.09, 39.3], [3.23, 1.33, 38.14], [2.42, 4.15, 38.14], [0.3, 5.7, 37.06], [0.39, 2.88, 37.06], [1.58, 4.56, 36.38], [4.06, 1.74, 36.38], [2.84, 5.73, 35.69], [2.8, 2.91, 35.69], [4.89, 1.32, 34.62], [0.75, 4.14, 34.62], [1.47, 2.25, 33.46], [4.17, 5.07, 33.45], [0.83, 5.9, 32.39], [4.84, 3.2, 32.32], [3.15, 1.31, 31.94], [2.5, 3.93, 31.11], [4.0, 2.53, 30.69], [1.52, 5.44, 30.56], [0.58, 1.75, 30.11], [4.86, 4.41, 29.88], [2.3, 5.51, 28.83], [3.89, 3.46, 27.25], [4.25, 5.45, 28.12], [1.43, 13.64, 50.48], [3.11, 12.75, 49.75], [2.21, 15.46, 49.9], [0.3, 0.15, 48.69], [0.44, 14.08, 48.68], [1.55, 15.88, 48.12], [3.93, 12.94, 48.0], [2.79, 0.17, 47.32], [2.89, 14.32, 47.36], [4.85, 12.61, 46.25], [0.73, 15.42, 46.35], [1.47, 13.53, 45.15], [4.17, 16.35, 45.15], [0.75, 0.38, 43.99], [4.89, 14.47, 43.99], [2.78, 12.91, 42.9], [2.86, 15.73, 42.91], [4.06, 14.06, 42.22], [1.58, 16.88, 42.22], [0.37, 12.9, 41.54], [0.32, 15.72, 41.54], [2.41, 0.38, 40.46], [3.23, 14.48, 40.46], [1.7, 13.55, 39.3], [3.95, 16.37, 39.3], [3.23, 12.6, 38.14], [2.42, 15.43, 38.14], [0.3, 0.07, 37.06], [0.39, 14.16, 37.06], [1.58, 15.84, 36.38], [4.06, 13.02, 36.38], [2.84, 0.09, 35.69], [2.8, 14.18, 35.69], [4.89, 12.6, 34.62], [0.75, 15.42, 34.62], [1.47, 13.53, 33.46], [4.17, 16.35, 33.45], [0.88, 0.33, 32.43], [0.01, 14.47, 32.21], [2.91, 12.78, 31.1], [2.88, 15.62, 31.19], [4.18, 14.04, 30.39], [1.82, 0.12, 30.74], [0.47, 12.82, 29.84], [0.46, 15.96, 29.93], [3.03, 1.13, 29.52], [3.58, 14.68, 28.71], [4.28, 16.67, 28.22], [1.43, 8.0, 50.48], [3.11, 7.12, 49.75], [2.21, 9.82, 49.9], [0.3, 11.43, 48.69], [0.44, 8.44, 48.68], [1.55, 10.24, 48.12], [3.93, 7.3, 48.0], [2.79, 11.45, 47.32], [2.89, 8.68, 47.36], [4.85, 6.97, 46.25], [0.73, 9.78, 46.35], [1.47, 7.89, 45.15], [4.17, 10.71, 45.15], [0.75, 11.65, 43.99], [4.89, 8.83, 43.99], [2.78, 7.27, 42.9], [2.86, 10.1, 42.91], [4.06, 8.43, 42.22], [1.58, 11.24, 42.22], [0.37, 7.26, 41.54], [0.32, 10.08, 41.54], [2.41, 11.66, 40.46], [3.23, 8.84, 40.46], [1.7, 7.91, 39.3], [3.95, 10.73, 39.3], [3.23, 6.97, 38.14], [2.42, 9.79, 38.14], [0.3, 11.34, 37.06], [0.39, 8.52, 37.06], [1.58, 10.2, 36.38], [4.06, 7.38, 36.38], [2.84, 11.37, 35.69], [2.8, 8.55, 35.69], [4.89, 6.96, 34.62], [0.75, 9.78, 34.62], [1.47, 7.89, 33.46], [4.17, 10.71, 33.45], [0.8, 11.6, 32.33], [4.84, 8.74, 32.3], [2.83, 6.9, 31.19], [2.7, 9.82, 31.21], [3.98, 8.26, 30.57], [1.76, 11.28, 30.45], [0.32, 7.04, 29.98], [0.22, 10.07, 29.84], [2.56, 11.24, 28.77], [3.37, 8.49, 28.74], [4.31, 10.13, 27.97]], "relaxed_positions_A": [[3.91, 5.02, 7.12], [4.21, 5.91, 8.34], [3.92, 7.58, 8.28], [0.82, 5.94, 8.88], [1.11, 2.04, 9.2], [4.56, 1.63, 9.09], [2.12, 0.86, 9.09], [3.64, 0.25, 9.32], [3.33, 5.47, 9.7], [1.57, 3.47, 9.54], [1.78, 5.12, 9.83], [3.79, 8.3, 10.87], [1.32, 5.32, 11.36], [3.99, 0.32, 12.4], [3.65, 1.9, 12.41], [0.57, 0.08, 12.84], [0.96, 4.87, 12.85], [4.38, 4.38, 12.94], [1.91, 3.65, 13.31], [3.44, 3.16, 13.41], [3.05, 7.95, 13.42], [1.17, 6.13, 13.83], [1.51, 7.71, 13.85], [3.78, 2.69, 14.91], [1.3, 8.24, 15.36], [3.99, 3.22, 16.42], [3.65, 4.8, 16.44], [0.57, 2.98, 16.85], [0.96, 7.77, 16.86], [4.38, 7.28, 16.96], [1.91, 6.55, 17.33], [3.44, 6.06, 17.42], [3.05, 2.39, 17.43], [1.17, 0.57, 17.84], [1.51, 2.15, 17.87], [3.78, 5.59, 18.93], [1.3, 2.69, 19.37], [3.99, 6.12, 20.43], [3.65, 7.7, 20.46], [0.57, 5.88, 20.87], [0.96, 2.21, 20.88], [4.38, 1.73, 20.97], [1.91, 0.99, 21.34], [3.44, 0.5, 21.44], [3.05, 5.29, 21.45], [1.17, 3.48, 21.85], [1.52, 5.06, 21.89], [3.84, 0.15, 22.96], [1.39, 5.63, 23.38], [4.26, 0.5, 24.48], [4.03, 2.05, 24.88], [0.84, 0.06, 24.71], [1.19, 5.1, 24.9], [4.6, 4.64, 25.02], [2.14, 3.84, 25.21], [3.67, 3.45, 25.64], [3.09, 8.36, 25.56], [1.49, 6.32, 25.94], [1.51, 7.97, 25.89], [1.54, 16.87, 27.34], [3.91, 13.48, 7.12], [4.21, 14.37, 8.34], [3.92, 16.04, 8.28], [0.82, 14.4, 8.88], [1.11, 10.5, 9.2], [4.56, 10.09, 9.09], [2.12, 9.31, 9.09], [3.64, 8.71, 9.32], [3.33, 13.92, 9.7], [1.57, 11.93, 9.54], [1.78, 13.58, 9.83], [3.79, 16.76, 10.87], [1.32, 13.77, 11.36], [3.99, 8.78, 12.4], [3.65, 10.36, 12.41], [0.57, 8.53, 12.84], [0.96, 13.33, 12.85], [4.38, 12.84, 12.94], [1.91, 12.1, 13.31], [3.44, 11.62, 13.41], [3.05, 16.41, 13.42], [1.17, 14.59, 13.83], [1.51, 16.17, 13.85], [3.78, 11.14, 14.91], [1.3, 16.7, 15.36], [3.99, 11.68, 16.42], [3.65, 13.25, 16.44], [0.57, 11.44, 16.85], [0.96, 16.23, 16.86], [4.38, 15.74, 16.96], [1.91, 15.0, 17.33], [3.44, 14.52, 17.42], [3.05, 10.85, 17.43], [1.17, 9.03, 17.84], [1.51, 10.61, 17.87], [3.78, 14.05, 18.93], [1.3, 11.14, 19.37], [3.99, 14.58, 20.43], [3.65, 16.16, 20.46], [0.57, 14.34, 20.87], [0.96, 10.67, 20.88], [4.38, 10.18, 20.97], [1.91, 9.45, 21.34], [3.44, 8.96, 21.44], [3.05, 13.75, 21.45], [1.17, 11.93, 21.85], [1.51, 13.5, 21.89], [3.64, 8.44, 22.93], [1.32, 13.9, 23.44], [4.1, 8.85, 24.41], [4.1, 10.5, 24.48], [0.66, 8.34, 24.54], [1.22, 13.46, 24.99], [4.67, 12.94, 25.34], [2.18, 12.16, 25.32], [3.7, 11.7, 25.44], [3.34, 16.47, 25.43], [1.54, 14.69, 25.91], [1.78, 16.31, 25.88], [0.89, 8.77, 27.1], [1.41, 2.34, 50.47], [3.1, 1.46, 49.74], [2.2, 4.16, 49.89], [0.28, 5.77, 48.69], [0.43, 2.78, 48.67], [1.54, 4.58, 48.11], [3.91, 1.65, 47.99], [2.77, 5.79, 47.31], [2.88, 3.02, 47.35], [4.83, 1.31, 46.24], [0.72, 4.12, 46.34], [1.46, 2.23, 45.14], [4.16, 5.05, 45.14], [0.74, 6.0, 43.98], [4.88, 3.17, 43.98], [2.77, 1.61, 42.9], [2.85, 4.44, 42.9], [4.05, 2.77, 42.21], [1.57, 5.58, 42.22], [0.36, 1.6, 41.53], [0.3, 4.42, 41.53], [2.4, 6.0, 40.45], [3.22, 3.18, 40.45], [1.68, 2.25, 39.29], [3.93, 5.07, 39.29], [3.21, 1.31, 38.13], [2.4, 4.13, 38.13], [0.28, 5.68, 37.05], [0.37, 2.86, 37.05], [1.57, 4.54, 36.37], [4.05, 1.72, 36.37], [2.83, 5.71, 35.68], [2.78, 2.89, 35.69], [4.87, 1.3, 34.61], [0.74, 4.12, 34.61], [1.46, 2.23, 33.45], [4.16, 5.05, 33.45], [0.82, 5.89, 32.37], [4.83, 3.17, 32.28], [3.13, 1.29, 31.9], [2.5, 3.91, 31.07], [4.0, 2.51, 30.65], [1.52, 5.41, 30.55], [0.57, 1.69, 30.06], [4.88, 4.37, 29.84], [2.3, 5.54, 28.82], [3.88, 3.47, 27.23], [4.24, 5.47, 28.11], [1.41, 13.62, 50.47], [3.1, 12.73, 49.74], [2.2, 15.44, 49.89], [0.28, 0.13, 48.69], [0.43, 14.06, 48.67], [1.54, 15.86, 48.11], [3.91, 12.92, 47.99], [2.77, 0.15, 47.31], [2.88, 14.3, 47.35], [4.83, 12.59, 46.24], [0.72, 15.4, 46.34], [1.46, 13.51, 45.14], [4.16, 16.33, 45.14], [0.74, 0.36, 43.98], [4.88, 14.45, 43.98], [2.77, 12.89, 42.9], [2.85, 15.71, 42.9], [4.05, 14.04, 42.21], [1.57, 16.86, 42.22], [0.36, 12.88, 41.53], [0.3, 15.7, 41.53], [2.4, 0.36, 40.45], [3.22, 14.46, 40.45], [1.68, 13.52, 39.29], [3.93, 16.35, 39.29], [3.21, 12.58, 38.13], [2.4, 15.41, 38.13], [0.28, 0.04, 37.05], [0.37, 14.14, 37.05], [1.57, 15.82, 36.37], [4.05, 13.0, 36.37], [2.83, 0.07, 35.68], [2.78, 14.16, 35.69], [4.87, 12.58, 34.61], [0.74, 15.39, 34.61], [1.46, 13.51, 33.45], [4.16, 16.33, 33.45], [0.87, 0.31, 32.41], [0.01, 14.46, 32.19], [2.91, 12.76, 31.08], [2.85, 15.57, 31.17], [4.18, 14.04, 30.37], [1.81, 0.09, 30.73], [0.44, 12.8, 29.8], [0.44, 15.92, 29.91], [3.03, 1.09, 29.5], [3.56, 14.68, 28.7], [4.28, 16.66, 28.2], [1.41, 7.98, 50.47], [3.1, 7.1, 49.74], [2.2, 9.8, 49.89], [0.28, 11.41, 48.69], [0.43, 8.42, 48.67], [1.54, 10.22, 48.11], [3.91, 7.28, 47.99], [2.77, 11.43, 47.31], [2.88, 8.66, 47.35], [4.83, 6.95, 46.24], [0.72, 9.76, 46.34], [1.46, 7.87, 45.14], [4.16, 10.69, 45.14], [0.74, 11.63, 43.98], [4.88, 8.81, 43.98], [2.77, 7.25, 42.9], [2.85, 10.07, 42.9], [4.05, 8.4, 42.21], [1.57, 11.22, 42.22], [0.36, 7.24, 41.53], [0.3, 10.06, 41.53], [2.4, 11.64, 40.45], [3.22, 8.82, 40.45], [1.68, 7.89, 39.29], [3.93, 10.71, 39.29], [3.21, 6.95, 38.13], [2.4, 9.77, 38.13], [0.28, 11.32, 37.05], [0.37, 8.5, 37.05], [1.57, 10.18, 36.37], [4.05, 7.36, 36.37], [2.83, 11.34, 35.68], [2.78, 8.53, 35.69], [4.87, 6.94, 34.61], [0.74, 9.76, 34.61], [1.46, 7.87, 33.45], [4.16, 10.69, 33.45], [0.79, 11.58, 32.3], [4.84, 8.73, 32.25], [2.79, 6.91, 31.17], [2.67, 9.8, 31.17], [3.96, 8.25, 30.54], [1.75, 11.3, 30.45], [0.26, 6.99, 29.94], [0.21, 10.06, 29.8], [2.54, 11.26, 28.75], [3.37, 8.49, 28.7], [4.25, 10.18, 27.96]], "largest_force_eV_per_A": 0.052}, "notes_on_the_results": {"warnings": ["The slab of SiO₂ carries a field, by which its levels are put 0.46 eV higher at the interface than in its middle. The values are less sure for that.", "Alone, the slab of SiO₂ has states deep in its gap, as a face that isn't fully reconstructed does. Its bare levels, the dipole and the work may therefore be far from a real surface's, and so may the line-up where the crystals hardly bond.", "BiNbO₄'s bare levels, and so the dipole, are those of its partly filled plane, and may be far from a real surface's. So may the line-up, where the crystals hardly bond.", "The joined cell has rearranged, moving an atom of O in BiNbO₄ by 1.7 Å, and another search could end elsewhere.", "The crystals have begun to react or mix, and the values include that. These atoms have lost at least half of their shortest bonds to their own crystal, and are bonded to the other: 1 O of BiNbO₄ (from Nb to Si).", "Alone, the slab of SiO₂ has rearranged, moving an atom of O by 2.7 Å. Its bare levels are that slab's, and the work is measured against it.", "The method joins the film to the table's slab again only where under 0.5 J/m² of work is left, so this joined cell is the search's own, and may not be the lowest. A lower one would have a higher work, and could have another line-up and dipole.", "The comparison with measurements had each search's own bare slabs and joined cell, so it doesn't test a work that is found this way.", "The comparison with measurements had no search of the whole zone, and took every spin–orbit shift from r²SCAN, so it doesn't test how the edges of BiNbO₄ are found here."]}, "run_times": ["structure search with the learned potential PET-MAD and D3 (264 atoms): 838 s on 16 vCPUs (Intel Xeon).", "r²SCAN+rVV10 potentials and edges of a bulk crystal in our DFT code, 2 runs (12 to 24 atoms): 4 to 6 s each on 16 vCPUs (AMD EPYC).", "HSE06 band edges of a bulk crystal in our DFT code (12 atoms): 8 s on 16 vCPUs (AMD EPYC).", "HSE06 band edges of a bulk crystal in our DFT code (24 atoms): 8 s on 60 vCPUs (AMD EPYC).", "r²SCAN+rVV10 relaxation of a slab in our DFT code, 3 runs (120 to 264 atoms): 205 to 1,126 s each on 16 vCPUs (AMD EPYC).", "r²SCAN+rVV10 single point of a slab in our DFT code, 3 runs (120 to 264 atoms): 89 to 386 s each on 16 vCPUs (AMD EPYC, Intel Xeon).", "r²SCAN+rVV10 single point of the table's slab in our DFT code (120 atoms): 96 s on 16 vCPUs (Intel Xeon).", "HSE06 band edges of SiO₂, at listed points and over the zone, in our DFT code (12 atoms): 13 s on 16 vCPUs (AMD EPYC).", "HSE06 band edges of BiNbO₄, at listed points and over the zone, in our DFT code (24 atoms): 23 s on 16 vCPUs (Intel Xeon).", "HSE06 band edges of BiNbO₄ over the zone, without and with spin–orbit coupling, each started from r²SCAN, in our DFT code (24 atoms): 399 s on 16 vCPUs (Intel Xeon)."]}